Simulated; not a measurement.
{"material": "A monolayer of SnGeTe₂ (Ge and Te above, Sn and Te below), of SnS's type, with 180° walls", "series": ["180° walls in monolayers of SnS's type, with X and Te above, Sn and Te below: the element X changes", "180° walls in monolayers of SnS's type, with Ge and Te above, X and Te below: the element X changes", "180° walls in monolayers of SnS's type, with Ge and X above, Sn and X below: the element X changes"], "method": "Plane-wave PAW DFT in VASP, with static nuclei and no spin or spin–orbit coupling, for a free-standing layer. The layer's type of structure is assumed, and it may never have been made in that form. Stripes of the two polarities, with two uncharged walls along the first lattice vector, are relaxed in r²SCAN+rVV10, PBEsol and LDA, each on its own uniform layer's lattice, at 600 eV and 8×1 k-points in the wider cell. The starts aren't shaken, so a wall may be at a minimum or at the top of its barrier to motion, and no reconstruction was searched for. The FFT grids are set by hand, so that compared runs share them, and VASP warns wherever one is under its accurate size.", "definitions": "The layer has two puckered planes, in a rectangular cell of 4 atoms. Its polar shift is the metals' along x (armchair), against the chalcogens that they face across the layer. A wall's energy is half the stripes' over the uniform layer's in the same cell, per length, and is negative if stripes are preferred. It's a lone wall's only where the stripes reach nearly the whole uniform shift. Its width is twice the uniform shift over the steepest gradient between rows, and so can't be much under their spacing. This layer's rows alternate even with no walls, so for the width and the share each row's shift is scaled by its own uniform one. The share is then a mean over neighbouring rows.", "known_errors": ["These walls weren't checked against measurements. Their energy follows the depth of the polar well, which differs widely between the methods."], "doubts": ["Some of these results are doubtful; see the notes after them."], "walls that start on a row with an upper metal, in a period of 6 cells": {"energy_of_a_wall_meV_per_A": {"r²SCAN+rVV10": 57.86, "PBEsol": 16.25, "LDA": 14.97}, "share_of_the_uniform_shift_that_the_stripes_reach": {"r²SCAN+rVV10": 0.72, "PBEsol": 0.49, "LDA": 0.39}, "r²SCAN+rVV10": {"distance_between_walls_A": 13.0, "polar_shift_of_each_row_A": [0.0, 0.117, 0.314, 0.182, 0.314, 0.117, 0.0, -0.117, -0.314, -0.182, -0.314, -0.117], "polar_shifts_of_the_first_two_rows_with_no_walls_A": [0.339, 0.359]}}, "walls that start on a row with an upper metal, in a period of 10 cells": {"energy_of_a_wall_meV_per_A": {"r²SCAN+rVV10": 64.48, "PBEsol": 20.08}, "width_A": {"r²SCAN+rVV10": 7.7}, "share_of_the_uniform_shift_that_the_stripes_reach": {"r²SCAN+rVV10": 0.94, "PBEsol": 0.81, "LDA": 0.78}, "r²SCAN+rVV10": {"distance_between_walls_A": 21.6, "polar_shift_of_each_row_A": [0.0, 0.159, 0.341, 0.291, 0.334, 0.325, 0.334, 0.291, 0.341, 0.159, 0.0, -0.159, -0.341, -0.291, -0.334, -0.325, -0.334, -0.291, -0.341, -0.159], "polar_shifts_of_the_first_two_rows_with_no_walls_A": [0.339, 0.359]}}, "walls that start between two rows, in a period of 6 cells": {"they_relax_to_another_form": {"change": "The whole layer's shift turns partly along y.", "its_energy_over_the_uniform_layer's_meV_per_cell": {"r²SCAN+rVV10": 85.4}}, "energy_of_a_wall_meV_per_A": {"PBEsol": 16.25, "LDA": 14.97}, "share_of_the_uniform_shift_that_the_stripes_reach": {"PBEsol": 0.5, "LDA": 0.41}, "PBEsol": {"distance_between_walls_A": 13.0, "polar_shift_of_each_row_A": [-0.048, 0.021, 0.103, 0.075, 0.147, 0.06, 0.048, -0.021, -0.103, -0.075, -0.147, -0.06], "polar_shifts_of_the_first_two_rows_with_no_walls_A": [0.225, 0.193]}}, "walls that start between two rows, in a period of 10 cells": {"energy_of_a_wall_meV_per_A": {"r²SCAN+rVV10": 63.52, "PBEsol": 20.07}, "width_A": {"r²SCAN+rVV10": 5.5}, "share_of_the_uniform_shift_that_the_stripes_reach": {"r²SCAN+rVV10": 0.93, "PBEsol": 0.8, "LDA": 0.78}, "r²SCAN+rVV10": {"distance_between_walls_A": 21.6, "polar_shift_of_each_row_A": [-0.214, 0.053, 0.298, 0.26, 0.336, 0.315, 0.334, 0.312, 0.331, 0.246, 0.214, -0.053, -0.298, -0.26, -0.336, -0.315, -0.334, -0.312, -0.331, -0.246], "polar_shifts_of_the_first_two_rows_with_no_walls_A": [0.339, 0.359]}}, "walls that start on a row with a lower metal, in a period of 6 cells": {"energy_of_a_wall_meV_per_A": {"r²SCAN+rVV10": 57.05, "PBEsol": 16.26, "LDA": 14.97}, "share_of_the_uniform_shift_that_the_stripes_reach": {"r²SCAN+rVV10": 0.71, "PBEsol": 0.51, "LDA": 0.42}, "r²SCAN+rVV10": {"distance_between_walls_A": 13.0, "polar_shift_of_each_row_A": [-0.238, 0.0, 0.238, 0.183, 0.309, 0.183, 0.238, 0.0, -0.238, -0.183, -0.309, -0.183], "polar_shifts_of_the_first_two_rows_with_no_walls_A": [0.339, 0.359]}}, "walls that start on a row with a lower metal, in a period of 10 cells": {"energy_of_a_wall_meV_per_A": {"r²SCAN+rVV10": 63.45, "PBEsol": 20.08}, "width_A": {"r²SCAN+rVV10": 5.7}, "share_of_the_uniform_shift_that_the_stripes_reach": {"r²SCAN+rVV10": 0.94, "PBEsol": 0.81, "LDA": 0.78}, "r²SCAN+rVV10": {"distance_between_walls_A": 21.6, "polar_shift_of_each_row_A": [-0.259, 0.0, 0.259, 0.256, 0.334, 0.317, 0.335, 0.317, 0.334, 0.256, 0.259, 0.0, -0.259, -0.256, -0.334, -0.317, -0.335, -0.317, -0.334, -0.256], "polar_shifts_of_the_first_two_rows_with_no_walls_A": [0.339, 0.359]}}, "lower_wall_in_the_wider_stripes": {"r²SCAN+rVV10": "on a row with a lower metal", "PBEsol": "too close to tell", "LDA": "too close to tell"}, "methods_agree_on_its_energy's_sign": "yes", "r²SCAN+rVV10_structure_of_the_wider_stripes_with_walls_on_a_row_with_a_lower_metal": {"cell_A": [[4.6204, 0.0, 0.0], [0.0, 43.2132, 0.0], [0.0, 0.0, 17.0]], "fractional_positions": {"Ge": "0.9744 0.0000 0.5700; 0.1140 0.1000 0.5700; 0.1421 0.2003 0.5723; 0.1453 0.3000 0.5721; 0.1421 0.3997 0.5723; 0.1140 0.5000 0.5700; 0.9744 0.6000 0.5700; 0.9464 0.7003 0.5723; 0.9432 0.8000 0.5721; 0.9464 0.8997 0.5723", "Sn": "0.5442 0.0500 0.4219; 0.5928 0.1501 0.4189; 0.6151 0.2500 0.4178; 0.6151 0.3500 0.4178; 0.5928 0.4499 0.4189; 0.5442 0.5500 0.4219; 0.4957 0.6501 0.4189; 0.4734 0.7500 0.4178; 0.4734 0.8500 0.4178; 0.4957 0.9499 0.4189", "Te": "0.5442 0.0500 0.5900; 0.0305 0.0001 0.4116; 0.5374 0.1498 0.5873; 0.0580 0.0999 0.4116; 0.5464 0.2501 0.5865; 0.0698 0.1998 0.4132; 0.5464 0.3499 0.5865; 0.0727 0.3000 0.4129; 0.5374 0.4502 0.5873; 0.0698 0.4002 0.4132; 0.5442 0.5500 0.5900; 0.0580 0.5001 0.4116; 0.5511 0.6498 0.5873; 0.0305 0.5999 0.4116; 0.5420 0.7501 0.5865; 0.0187 0.6998 0.4132; 0.5420 0.8499 0.5865; 0.0157 0.8000 0.4129; 0.5511 0.9502 0.5873; 0.0187 0.9002 0.4132"}}, "notes_on_the_results": {"doubts": ["In PBEsol and LDA even the wider stripes stay under 90% of the uniform shift, so the walls overlap. Their energy then isn't a lone wall's, and no width is given."]}, "run_times": ["r²SCAN+rVV10 relaxation in VASP, 4 runs (4 atoms): 316 to 905 s each on 16 vCPUs (AMD EPYC).", "r²SCAN+rVV10 relaxation in VASP, 18 runs (24 to 40 atoms): 930 to 13,775 s each on 32 vCPUs (AMD EPYC, Intel Xeon).", "PBEsol relaxation in VASP, 2 runs (4 atoms): 196 to 463 s each on 8 vCPUs (AMD EPYC).", "PBEsol relaxation in VASP (4 atoms): 293 s on 16 vCPUs (AMD EPYC).", "PBEsol relaxation in VASP, 14 runs (24 to 40 atoms): 1,053 to 7,805 s each on 32 vCPUs (AMD EPYC, Intel Xeon).", "LDA relaxation in VASP, 2 runs (4 atoms): 152 to 641 s each on 8 vCPUs (AMD EPYC).", "LDA relaxation in VASP (4 atoms): 347 s on 16 vCPUs (AMD EPYC).", "LDA relaxation in VASP, 13 runs (24 to 40 atoms): 635 to 5,254 s each on 32 vCPUs (AMD EPYC)."]}